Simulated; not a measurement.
{"formula": "La10Ga3As3", "space_group": "P-62m", "property": "a calculation that gave no result", "of": {"calculation": "magnetocrystalline anisotropy", "settings": {"functional": "r2SCAN", "self-consistent": false}}, "method": {"name": "magnetocrystalline anisotropy, for the crystal as relaxed in r²SCAN", "program": "dft"}, "caution": "The crystal's structure or ground state is in some doubt; see the notes after the results.", "structure": {"cell": {"a": 9.058, "c": 6.8}, "sites": [["La", "3f", 0.2531, 0, 0], ["La", "3g", 0.7531, 0, 0.5], ["La", "4h", "1/3", "2/3", 0.2666], ["Ga", "3f", 0.6087, 0, 0], ["As", "3g", 0.3831, 0, 0.5]], "relaxed_in": "r²SCAN", "starting_structure": "a guess, made by putting other elements into a known structure and scaling its cell"}, "ground_state": {"method": "r²SCAN", "program": "dft", "energy_above_hull_meV_per_atom": 86, "magnetic_order": "ferromagnetic", "kind_of_order_is_decided_in_this_method": false}, "notes_on_the_results": {"notes": ["The anisotropy is not settled, since the spins' response to spin–orbit coupling could not be solved.", "The remaining notes are on the crystal's structure and ground state.", "The magnetic order is undecided, since the lowest states are too close to rank with confidence. DFT often gives a metal weak moments that the real one lacks, so this one's may not be real."]}, "run_times": {"this_calculation": ["r²SCAN single point with force-theorem magnetic anisotropy, stopped by an error (16 atoms, 96 k-points, spin-polarised): 98 s on 16 vCPUs (AMD EPYC)."]}}